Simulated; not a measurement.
{"material": "P6₃mc InN(11-20) on P-4m2 AlInP₂(100) [zincblende (110)]", "family": "junctions of semiconductors and insulators", "design": {"substrate": "AlInP2", "film": "InN", "fit": 1}, "method": "One abrupt interface between two stoichiometric slabs in vacuum, at 0 K, with the film strained to the substrate. Indices are on the axes of each space group's standard setting. Each crystal was relaxed beforehand in r²SCAN+rVV10 in VASP. The learned potential PET-MAD ranked its faces and endings, and with D3 chose the arrangement, and but for magnetic metals and some other magnets set the film's thinning and inner displacements and each slab's far face, which DFT holds as they are. r²SCAN+rVV10 in our DFT code (PAW, 480 eV, dipole correction) relaxed up to 6 Å on each side of the interface, and the same atoms of each slab alone, for up to three pairs of endings. The values are those of the pair with the highest work of separation less the cost of its two cuts, which is the potential's less what the bare slabs gain in DFT. Band edges are those of the unstrained bulk crystals in HSE06, plus any spin–orbit shift from r²SCAN in VASP, lined up by the atoms' potentials in each slab's middle, and followed to the interface along any field there.", "check_against_measurements": {"summary": "The valence offsets were compared with published measurements on 103 pairs, whatever face was measured, and the conduction offsets on 40, many of them derived from measured gaps. They were 0.91 and 0.93 eV off (root mean square). Half of the valence offsets were within 0.38 eV, but 19 missed by over 1 eV, and the worst by 3.9 eV. Sorted afterwards, those with a face that is said to be made neutral by a partly filled plane, or with a warning of a field, did no better than predicting no change, and those with a gap of over 6 eV were about 1.2 eV off. The work and the dipole are unchecked. About a fifth of the library was added after this comparison: most of its magnets, ordered alloys and semimetals, every crystal of over 24 atoms, and those with Pr, Nd or a noble gas.", "properties": {"valence offset": {"bar": "missed, with a mean error in a change of 0.92 eV, against a bar of 0.35 and 1.76 for predicting no change", "least_change_taken_as_resolved": "0.95 eV"}, "conduction offset": {"bar": "missed, with a mean error in a change of 0.70 eV, against a bar of 0.35 and 1.42 for predicting no change", "least_change_taken_as_resolved": "0.95 eV"}}}, "warnings": ["Under this face, AlInP₂'s ordered cell has planes with unlike shares of In and Al, where a random alloy's are alike. So its bare levels and the values belong to this ordering and ending, and needn't be the alloy's.", "AlInP₂ is a small ordered cell, which stands for a crystal whose mixed atoms are usually disordered. Its gap and band edges may differ from a random one's by a few tenths of an eV.", "Nothing tests how far the two crystals would react in time, or whether this interface could be grown. Other faces, endings or oxygen contents can give very different values."], "caution": "Some of these results are doubtful; see the notes after them.", "substrate": {"formula": "AlInP2", "space_group": "P-4m2", "lattice_lengths_A": [4.0, 4.0, 5.688], "face": "(100)", "cells_in_the_ending": 1, "outer_planes_before_relaxing": "AlP, InP at 2.0 Å", "on_the_relaxed_bare_face": "each element's outermost atom lies at a depth of 0.0 Å for P, 0.7 Å for Al and 2.1 Å for In", "hse06_gap_eV": 2.19, "r2scan_rvv10_gap_without_spin_orbit_coupling_eV": 1.84, "spin_orbit_coupling_included": true, "bare_ionisation_energy_eV": 5.96, "bare_electron_affinity_eV": 3.77}, "film": {"formula": "InN", "space_group": "P6_3mc", "lattice_lengths_A": [3.54, 3.54, 5.723], "face": "(11-20)", "cells_in_the_ending": 1, "outer_planes_before_relaxing": "In₂N₂, In₂N₂ at 1.8 Å", "on_the_relaxed_bare_face": "each element's outermost atom lies at a depth of 0.0 Å for N and 0.2 Å for In", "note": "The lattice lengths are the unstrained crystal's, and the bare levels the strained film's.", "hse06_gap_eV": 0.68, "r2scan_rvv10_gap_without_spin_orbit_coupling_eV": 0.04, "spin_orbit_coupling_included": true, "bare_ionisation_energy_eV": 5.92, "bare_electron_affinity_eV": 5.23}, "fit": "2 cells of InN(11-20) on 3 of AlInP₂(100), with [0001] along [001], in 68.2 Å² and 164 atoms; the film is strained by −0.6% and −2.2% in the plane and +1.5% along its normal", "values": {"valence_offset_eV": -1.09, "conduction_offset_eV": -2.6, "work_of_separation_J_per_m2": 1.83, "shortest_distance_across_A": 1.78, "interface_dipole_eV": -1.14, "alignment": "a broken gap (type III), with the lower conduction edge in InN and the higher valence edge in AlInP₂"}, "standard_errors": {"valence_offset_eV": 0.2, "conduction_offset_eV": 0.2, "interface_dipole_eV": 0.2}, "definitions": {"valence_offset_eV": "The film's valence edge less the substrate's.", "conduction_offset_eV": "The film's conduction edge less the substrate's.", "work_of_separation_J_per_m2": "The energy to part the interface into two relaxed slabs, with the film still strained.", "shortest_distance_across_A": "The shortest distance between an atom of the substrate and one of the film.", "interface_dipole_eV": "How far joining raises the film's levels against the substrate's, from where a common vacuum level puts them.", "standard_errors": "Rough allowances for tied endings, a field in a slab, charge in r²SCAN's bands or a semimetal's gap on the k-mesh. They aren't statistical, and leave out the method's own error."}, "search": ["the learned potential PET-MAD, with D3's dispersion, relaxed 32 placings of 2 pairs of endings, and has a work of separation of 1.75 J/m² for this one", "AlInP₂ ends, before relaxing and in one cell of its face, in AlP, InP at 2.0 Å", "InN ends, before relaxing and in one cell of its face, in In₂N₂, In₂N₂ at 1.8 Å", "AlInP₂'s indices are on its ordered cell's axes, and its (100) is the (110) face of its parent zincblende"], "other_endings": ["in the same DFT with AlInP₂ ending in InP, AlP at 2.0 Å, which ranks 0.69 J/m² behind: valence offset −0.67 eV, conduction offset −2.17 eV, dipole −0.53 eV and work of separation 1.14 J/m², with a bare ionisation energy of 5.78 eV for AlInP₂ and N–P nearest across (its joined cell's furthest atom, of In, moved 0.81 Å; less sure, for charge in r²SCAN's own bands)"], "bonding": "shortest distance across 1.78 Å (N–P, the film's atom first); contacts within 1.17 times their covalent radii and 0.7 Å of both atoms' shortest: N–P 1.5 per nm² at 1.78 Å, N–Al 4.4 per nm² at 1.84–1.90 Å, In–P 2.9 per nm² at 2.49–2.53 Å", "structure": {"cell_A": [[0.0, 5.688, 0.0], [-11.999, 0.0, 0.0], [0.0, 0.0, 56.0]], "symbols": "In P Al P In P Al P In P Al P In P Al P In P Al P In P Al P In P Al P In P Al P In P Al P In P Al P In P Al P In P Al P In P Al P In P Al P In P Al P In In N N In In N N In In N N In In N N In In N N In In N N In In N N In In N N In In N N In In N N In In N N In In N N In In N N In In N N In In N N In In N N In In N N In In N N In In N N In In N N In In N N In In N N In In N N In In N N In In N N In In N N", "substrate_atoms": 60, "positions_from_the_learned_potential_A": [[-8.01, 5.27, 7.78], [-6.0, 3.94, 7.2], [-6.0, 2.82, 9.28], [-8.0, 1.53, 9.33], [-8.0, 5.67, 11.37], [-6.0, 4.11, 11.33], [-6.0, 2.84, 13.34], [-8.0, 1.55, 13.34], [-8.0, 0.0, 15.34], [-6.0, 4.14, 15.34], [-6.0, 2.84, 17.34], [-8.0, 1.55, 17.34], [-8.0, 0.0, 19.34], [-6.0, 4.14, 19.34], [-5.98, 2.85, 21.35], [-7.99, 1.58, 21.3], [-8.1, 5.57, 23.16], [-5.97, 4.21, 23.31], [-6.24, 3.01, 25.3], [-7.82, 1.31, 25.24], [-4.01, 5.27, 7.78], [-2.0, 3.94, 7.2], [-2.0, 2.82, 9.28], [-4.0, 1.53, 9.33], [-4.0, 5.67, 11.37], [-2.0, 4.11, 11.33], [-2.0, 2.84, 13.34], [-4.0, 1.55, 13.34], [-4.0, 0.0, 15.34], [-2.0, 4.14, 15.34], [-2.0, 2.84, 17.34], [-4.0, 1.55, 17.34], [-4.0, 0.0, 19.34], [-2.0, 4.14, 19.34], [-2.02, 2.83, 21.37], [-4.0, 1.54, 21.38], [-3.97, 0.1, 23.47], [-2.09, 4.12, 23.39], [-1.64, 3.08, 25.49], [-3.98, 1.72, 25.61], [-0.01, 5.27, 7.78], [-10.0, 3.94, 7.2], [-10.0, 2.82, 9.28], [-0.0, 1.53, 9.33], [-12.0, 5.67, 11.37], [-10.0, 4.11, 11.33], [-10.0, 2.84, 13.34], [0.0, 1.55, 13.34], [0.0, 0.0, 15.34], [-10.0, 4.14, 15.34], [-10.0, 2.84, 17.34], [0.0, 1.55, 17.34], [0.0, 0.0, 19.34], [-10.0, 4.14, 19.34], [-10.0, 2.87, 21.36], [-0.01, 1.56, 21.3], [-11.95, 5.46, 23.11], [-9.98, 3.97, 23.41], [-10.03, 1.55, 26.03], [-0.13, 1.44, 24.96], [-10.58, 3.05, 48.55], [-0.21, 0.2, 48.55], [-10.32, 1.02, 48.8], [-0.47, 3.86, 48.8], [-1.41, 3.19, 47.0], [-9.38, 0.34, 47.0], [-1.36, 1.03, 46.96], [-9.42, 3.88, 46.96], [-10.39, 3.18, 45.15], [-0.39, 0.34, 45.15], [-10.36, 1.02, 45.18], [-0.42, 3.87, 45.18], [-1.38, 3.19, 43.38], [-9.4, 0.35, 43.38], [-1.37, 1.03, 43.38], [-9.41, 3.88, 43.38], [-10.38, 3.19, 41.58], [-0.41, 0.35, 41.58], [-10.37, 1.03, 41.58], [-0.41, 3.88, 41.58], [-1.38, 3.19, 39.79], [-9.4, 0.35, 39.79], [-1.37, 1.03, 39.79], [-9.41, 3.88, 39.79], [-10.38, 3.19, 37.99], [-0.41, 0.35, 37.99], [-10.37, 1.03, 37.99], [-0.41, 3.88, 37.99], [-1.38, 3.19, 36.19], [-9.4, 0.35, 36.19], [-1.37, 1.03, 36.19], [-9.41, 3.88, 36.19], [-10.38, 3.19, 34.4], [-0.41, 0.35, 34.4], [-10.37, 1.03, 34.4], [-0.41, 3.88, 34.4], [-1.38, 3.19, 32.6], [-9.4, 0.35, 32.6], [-1.37, 1.03, 32.6], [-9.41, 3.88, 32.6], [-10.39, 3.19, 30.83], [-0.43, 0.35, 30.8], [-10.41, 1.04, 30.84], [-0.43, 3.88, 30.77], [-1.35, 3.21, 28.96], [-9.38, 0.31, 29.14], [-1.4, 1.05, 28.98], [-9.41, 3.84, 29.07], [-10.34, 3.88, 27.02], [-0.62, 0.32, 27.12], [-10.42, 0.3, 27.31], [-0.92, 3.9, 26.99], [-4.58, 3.05, 48.55], [-6.21, 0.2, 48.55], [-4.32, 1.02, 48.8], [-6.47, 3.86, 48.8], [-7.41, 3.19, 47.0], [-3.38, 0.34, 47.0], [-7.36, 1.03, 46.96], [-3.42, 3.88, 46.96], [-4.39, 3.18, 45.15], [-6.39, 0.34, 45.15], [-4.36, 1.02, 45.18], [-6.42, 3.87, 45.18], [-7.38, 3.19, 43.38], [-3.41, 0.35, 43.38], [-7.37, 1.03, 43.38], [-3.41, 3.88, 43.38], [-4.38, 3.19, 41.58], [-6.4, 0.35, 41.58], [-4.37, 1.03, 41.58], [-6.41, 3.88, 41.58], [-7.38, 3.19, 39.79], [-3.41, 0.35, 39.79], [-7.37, 1.03, 39.79], [-3.41, 3.88, 39.79], [-4.38, 3.19, 37.99], [-6.4, 0.35, 37.99], [-4.37, 1.03, 37.99], [-6.41, 3.88, 37.99], [-7.38, 3.19, 36.19], [-3.41, 0.35, 36.19], [-7.37, 1.03, 36.19], [-3.41, 3.88, 36.19], [-4.38, 3.19, 34.4], [-6.4, 0.35, 34.4], [-4.37, 1.03, 34.4], [-6.41, 3.88, 34.4], [-7.38, 3.19, 32.6], [-3.41, 0.35, 32.6], [-7.37, 1.03, 32.6], [-3.41, 3.88, 32.6], [-4.43, 3.18, 30.9], [-6.41, 0.32, 30.82], [-4.39, 1.03, 30.79], [-6.44, 3.85, 30.74], [-7.45, 3.13, 28.95], [-3.41, 0.4, 29.02], [-7.34, 0.98, 28.99], [-3.37, 3.94, 29.17], [-4.44, 3.3, 27.56], [-6.55, 0.27, 27.13], [-4.47, 1.04, 27.19], [-6.41, 3.81, 27.02]], "relaxed_positions_A": [[-8.01, 5.27, 7.78], [-6.0, 3.94, 7.2], [-6.0, 2.82, 9.28], [-8.0, 1.53, 9.33], [-8.0, 5.67, 11.37], [-6.0, 4.11, 11.33], [-6.0, 2.84, 13.34], [-8.0, 1.55, 13.34], [-8.0, 0.0, 15.34], [-6.0, 4.14, 15.34], [-6.0, 2.84, 17.34], [-8.0, 1.55, 17.34], [-8.0, 0.0, 19.34], [-6.0, 4.14, 19.34], [-6.0, 2.84, 21.35], [-8.01, 1.57, 21.34], [-8.11, 5.59, 23.23], [-6.01, 4.18, 23.34], [-6.19, 3.01, 25.37], [-7.86, 1.35, 25.35], [-4.01, 5.27, 7.78], [-2.0, 3.94, 7.2], [-2.0, 2.82, 9.28], [-4.0, 1.53, 9.33], [-4.0, 5.67, 11.37], [-2.0, 4.11, 11.33], [-2.0, 2.84, 13.34], [-4.0, 1.55, 13.34], [-4.0, 0.0, 15.34], [-2.0, 4.14, 15.34], [-2.0, 2.84, 17.34], [-4.0, 1.55, 17.34], [-4.0, 0.0, 19.34], [-2.0, 4.14, 19.34], [-2.03, 2.81, 21.32], [-4.03, 1.53, 21.38], [-4.02, 0.06, 23.44], [-2.1, 4.13, 23.3], [-1.86, 3.0, 25.35], [-4.04, 1.66, 25.54], [-0.01, 5.27, 7.78], [-10.0, 3.94, 7.2], [-10.0, 2.82, 9.28], [-0.0, 1.53, 9.33], [-12.0, 5.67, 11.37], [-10.0, 4.11, 11.33], [-10.0, 2.84, 13.34], [0.0, 1.55, 13.34], [0.0, 0.0, 15.34], [-10.0, 4.14, 15.34], [-10.0, 2.84, 17.34], [0.0, 1.55, 17.34], [0.0, 0.0, 19.34], [-10.0, 4.14, 19.34], [-10.0, 2.89, 21.39], [-0.01, 1.56, 21.32], [-11.97, 5.48, 23.13], [-10.01, 3.98, 23.47], [-10.11, 1.46, 26.11], [-0.18, 1.44, 25.02], [-10.51, 3.06, 48.59], [-0.14, 0.22, 48.59], [-10.25, 1.04, 48.85], [-0.4, 3.88, 48.85], [-1.34, 3.2, 47.05], [-9.31, 0.36, 47.05], [-1.29, 1.05, 47.01], [-9.36, 3.89, 47.0], [-10.32, 3.2, 45.19], [-0.33, 0.36, 45.19], [-10.29, 1.04, 45.23], [-0.36, 3.88, 45.23], [-1.31, 3.21, 43.42], [-9.34, 0.37, 43.42], [-1.3, 1.05, 43.42], [-9.34, 3.89, 43.42], [-10.31, 3.21, 41.63], [-0.34, 0.37, 41.63], [-10.3, 1.05, 41.63], [-0.34, 3.89, 41.63], [-1.31, 3.21, 39.83], [-9.34, 0.37, 39.83], [-1.3, 1.05, 39.83], [-9.34, 3.89, 39.83], [-10.31, 3.21, 38.03], [-0.34, 0.37, 38.03], [-10.3, 1.05, 38.03], [-0.34, 3.89, 38.03], [-1.31, 3.21, 36.24], [-9.34, 0.37, 36.24], [-1.3, 1.05, 36.24], [-9.34, 3.89, 36.24], [-10.31, 3.21, 34.44], [-0.34, 0.37, 34.44], [-10.3, 1.05, 34.44], [-0.34, 3.89, 34.44], [-1.31, 3.21, 32.64], [-9.34, 0.37, 32.64], [-1.3, 1.05, 32.64], [-9.34, 3.89, 32.64], [-10.28, 3.21, 30.83], [-0.36, 0.36, 30.8], [-10.34, 1.06, 30.89], [-0.34, 3.88, 30.78], [-1.37, 3.2, 29.01], [-9.31, 0.37, 29.16], [-1.34, 1.05, 28.99], [-9.18, 3.89, 29.15], [-10.09, 3.81, 27.16], [-0.71, 0.17, 27.1], [-10.49, 0.18, 27.38], [-1.77, 3.93, 26.94], [-4.51, 3.06, 48.59], [-6.14, 0.22, 48.59], [-4.25, 1.04, 48.85], [-6.4, 3.88, 48.85], [-7.34, 3.2, 47.05], [-3.31, 0.36, 47.05], [-7.29, 1.05, 47.01], [-3.36, 3.89, 47.0], [-4.32, 3.2, 45.19], [-6.33, 0.36, 45.19], [-4.29, 1.04, 45.23], [-6.36, 3.88, 45.23], [-7.31, 3.21, 43.42], [-3.34, 0.37, 43.42], [-7.3, 1.05, 43.42], [-3.34, 3.89, 43.42], [-4.31, 3.21, 41.63], [-6.34, 0.37, 41.63], [-4.3, 1.05, 41.63], [-6.34, 3.89, 41.63], [-7.31, 3.21, 39.83], [-3.34, 0.37, 39.83], [-7.3, 1.05, 39.83], [-3.34, 3.89, 39.83], [-4.31, 3.21, 38.03], [-6.34, 0.37, 38.03], [-4.3, 1.05, 38.03], [-6.34, 3.89, 38.03], [-7.31, 3.21, 36.24], [-3.34, 0.37, 36.24], [-7.3, 1.05, 36.24], [-3.34, 3.89, 36.24], [-4.31, 3.21, 34.44], [-6.34, 0.37, 34.44], [-4.3, 1.05, 34.44], [-6.34, 3.89, 34.44], [-7.31, 3.21, 32.64], [-3.34, 0.37, 32.64], [-7.3, 1.05, 32.64], [-3.34, 3.89, 32.64], [-4.39, 3.2, 30.95], [-6.36, 0.34, 30.85], [-4.34, 1.06, 30.87], [-6.38, 3.88, 30.83], [-7.2, 3.17, 28.95], [-3.38, 0.45, 29.07], [-7.26, 1.02, 29.03], [-3.36, 4.0, 29.32], [-4.03, 3.52, 27.41], [-6.44, 0.31, 27.16], [-4.38, 1.14, 27.22], [-6.14, 3.86, 27.07]], "largest_force_eV_per_A": 0.032}, "notes_on_the_results": {"warnings": ["r²SCAN all but closes InN's gap, so its edges are less sure.", "In r²SCAN's narrower gaps the two crystals' bands overlap, so charge that passes between them may make the offsets too small.", "The joined cell has rearranged, moving an atom of Al in AlInP₂ by 1.6 Å and an atom of N in InN by 1.5 Å, and another search could end elsewhere."]}, "run_times": ["structure search with the learned potential PET-MAD and D3 (164 atoms): 368 s on 16 vCPUs (AMD EPYC).", "r²SCAN+rVV10 potentials and edges of a bulk crystal in our DFT code, 2 runs (4 atoms): 4 to 5 s each on 16 vCPUs (AMD EPYC).", "HSE06 band edges of a bulk crystal in our DFT code, 2 runs (4 atoms): 6 to 7 s each on 16 vCPUs (AMD EPYC).", "r²SCAN+rVV10 relaxation of a slab in our DFT code, 5 runs (60 to 164 atoms): 55 to 1,129 s each on 16 vCPUs (AMD EPYC, Intel Xeon).", "r²SCAN+rVV10 single point of a slab in our DFT code, 5 runs (60 to 164 atoms): 23 to 285 s each on 16 vCPUs (Intel Xeon)."]}